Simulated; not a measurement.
{"formula": "Cs2US2F2", "space_group": "C2/m", "property": "magnetic ordering temperature, exchange couplings and magnons", "method": {"name": "r²SCAN+rVV10 fit to collinear orders' energies, with a classical Monte Carlo", "program": "The DFT code and UppASD 6.0.2", "known_error": "Our tests had too few crystals with such spins to give its error."}, "notes": ["These values belong to the calculated collinear order, which may well not be the real one, and another order would have others.", "The couplings are from the energies of collinear orders, with the relaxed crystal held. 16 runs were made, in cells of up to 28 atoms. The k-meshes have 12 to 36 points. The order's distortion, which is averaged out of the structure, is left out of these runs too. It lowers the calculated order, so the model can understate that order's stability and its ordering temperature.", "The Curie–Weiss temperature is much rougher than an ordering temperature, and can have the wrong sign where couplings compete.", "With the same couplings, quantum spins S would have mean-field and Curie–Weiss temperatures (S + 1)/S times as large as these classical ones.", "The remaining notes are on the crystal's structure and ground state.", "A partly filled 5f shell has several states in r²SCAN, and a calculation can end in one that is up to 0.1 eV per atom above the lowest, with another gap and another ranking of the magnetic orders.", "The ground state's moments on uranium are the spins alone, without the orbital moments that spin–orbit coupling brings. The real moments on uranium, and their order, may be quite different, or they may vanish.", "r²SCAN puts the filled 5f levels of uranium too high and the empty ones too low, so the real gap may be much wider than r²SCAN's.", "With spin–orbit coupling a gap in r²SCAN+rVV10 is usually too narrow, so it needn't be nearer the real one than the gap without.", "r²SCAN+rVV10 can choose the wrong magnetic order, or give one to a crystal that really has none."], "caution": "Some of these results are doubtful; see the notes after them.", "structure": {"cell": {"a": 13.763, "b": 4.08, "c": 7.931, "beta": 119.02}, "sites": [["Cs", "4i", 0.1699, 0, 0.6832], ["U", "2a", 0, 0, 0], ["S", "4i", 0.4559, 0, 0.7432], ["F", "4i", 0.1723, 0, 0.0649]], "relaxed_in": "r²SCAN+rVV10", "starting_structure": "a guess, made by putting other elements into another crystal's structure, and relaxing or resizing it with learned potentials"}, "values": {"neel_temperature_K": null}, "ground_state": {"method": "r²SCAN+rVV10", "program": "dft", "energy_above_hull_meV_per_atom": 0, "magnetic_order": "antiferromagnetic", "kind_of_order_is_decided_in_this_method": false}, "notes_on_the_results": {"notes": ["The fit is too poor for any of the figures below to be given as a value. Such a misfit comes from couplings of more than two spins, from orbitals that are filled differently in different orders, or from longer couplings than could be fitted.", "They are fitted to E = −Σ J e·e over pairs of unit vectors, so a positive J favours parallel spins. There are 5 couplings, out to 8.2 Å, which take in those of longer bonds. Of the couplings, 4 are too small to tell from none, and taken as none. The fit misses the energies by 13 meV per spin, where those energies span 45 meV per spin. The spins are U 2.0 μB, by the orders' net moments. Spin–orbit coupling is left out, and the functional describes the f moments of U badly, so what follows may be far from the truth.", "The chief couplings in meV, each with the first atom's number of such neighbours and how their spins lie: U–U −4.68 (2 at 8.16 Å, opposed).", "All of one atom's couplings add up to: U +9.35 meV. In such a sum each counts as positive where it favours this order. In the model, parallel spins lie 9.4 meV per spin above this order, with the structure held.", "In the model this order is stable against every small turn, so no spiral, canting or other order lies lower.", "In a classical Monte Carlo (UppASD) it orders at 1.0 K, against 36 K in mean field. Its couplings of over a twentieth of the strongest join the spins only into chains. The Monte Carlo's figure then rests on what little holds the order together, and on the shape of the sample that was simulated, so it isn't given as a value. Whether and where the real crystal orders would also depend on quantum fluctuations and on the anisotropy, which is left out. The Curie–Weiss temperature is −36 K for these classical spins.", "Magnons, by UppASD's linear spin-wave theory without anisotropy: their band is 9.4 meV wide, and long waves travel at 12 km/s in the fastest direction. The long waves' speed in the slowest direction couldn't be settled. But the long waves depend too much on distant couplings for that to be given as a value.", "The remaining notes are on the crystal's structure and ground state.", "In its magnetic order, a distortion strains the crystal by up to 0.3%, which is averaged out in the structure that is given."]}, "run_times": {"this_property": ["r²SCAN+rVV10 single point, 14 runs (spin-polarised): from 6 s (14 atoms, 36 k-points) to 86 s (28 atoms, 18 k-points) on 16 vCPUs, summing to 5.6 min.", "r²SCAN+rVV10 single point, 2 runs (14 atoms, 24 k-points, spin-polarised): 28 to 31 s each on 4 vCPUs (Intel Xeon).", "UppASD, classical Heisenberg Monte Carlo temperature scan with the model's ground state and spin waves (4 spins and 4 couplings per cell, supercells of some thousands of spins): 30 s on 16 vCPUs (AMD EPYC).", "Together these used 1.7 vCPU-hours."]}}